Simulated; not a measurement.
{"material": "Fm-3m Pd(100) on I4/mmm Ba₂ZnN₂(001)", "family": "metals on semiconductors and insulators", "design": {"substrate": "Ba2ZnN2", "film": "Pd", "fit": 1}, "method": "One abrupt interface between two stoichiometric slabs in vacuum, at 0 K, with the film strained to the substrate. Indices are on the axes of each space group's standard setting. Each crystal was relaxed beforehand in r²SCAN+rVV10 in VASP. The learned potential PET-MAD ranked its faces and endings, and with D3 chose the arrangement, and but for magnetic metals and some other magnets set the film's thinning and inner displacements and each slab's far face, which DFT holds as they are. r²SCAN+rVV10 in our DFT code (PAW, 480 eV, dipole correction) relaxed up to 6 Å on each side of the interface, and the same atoms of each slab alone, for up to three pairs of endings. The values are those of the pair with the highest work of separation less the cost of its two cuts, which is the potential's less what the bare slabs gain in DFT. Band edges are those of the unstrained bulk crystals in HSE06, plus any spin–orbit shift from r²SCAN in VASP, lined up by the atoms' potentials in each slab's middle, and followed to the interface along any field there.", "check_against_measurements": {"summary": "The barriers were compared with published measurements on 249 pairs, whatever face was measured and with a pair's two barriers related by its measured gap, and were 0.45 eV off for electrons and 0.53 for holes (root mean square), with the largest misses on wide gaps. Their differences between two substrates under one metal beat predicting none, though for electrons only narrowly without the gaps of over 5 eV, but those between two metals on one substrate didn't: they were 0.44 eV off against 0.38, though 70% of those measured at 0.2 eV or more had the right sign. The works were compared with those of 62 pairs, mostly from liquid drops on ceramics or glass and then raised by 28% (the median by which the solid metals' calculated surface energies exceed their liquids' measured surface tensions), and were 0.76 J/m² too high on average, most of all on nitrides, SiC and diamond, and their differences were worse than predicting none (1.04 against 0.54 J/m²). The dipole is unchecked. Where two metals' barriers were calculated to differ by 0.65 eV or more, the measured difference was typically a third of that, so a ranking of metals is the calculation's, and may not hold in real contacts. The 25 electron barriers that were calculated at 0.6 eV or less, with 1.5 eV or more for holes, were 0.5 eV too low on average. About a fifth of the library was added after this comparison: most of its magnets, ordered alloys and semimetals, every crystal of over 24 atoms, and those with Pr, Nd or a noble gas. Eleven electron barriers with those metals, seven of them Cr's, were then 0.77 eV off, or 0.43 without Cr on BN, which was 2.2 eV too low. Three more were stopped unfinished.", "properties": {"electron barrier": {"bar": "missed, with an error in a change of substrate of 0.63 eV, against a bar of 0.40 and 1.31 for predicting no change", "least_change_taken_as_resolved": "0.65 eV"}, "hole barrier": {"bar": "missed, with an error in a change of substrate of 0.80 eV, against a bar of 0.40 and 1.71 for predicting no change", "least_change_taken_as_resolved": "0.8 eV"}}, "failed": {"a barrier's change between two metals on one substrate": "an error of 0.44 eV, against a bar of 0.40 and 0.38 for predicting no change", "work of separation": "an error in a change of 1.04 J/m², against a bar of 0.45 and 0.54 for predicting no change"}}, "known_limit": "Against measurements of liquid metals on crystals with a gap, this method's works of separation did worse than predicting no change. They are those of ideal, clean faces, and can be many times the measured ones, above all on diamond, SiC and nitrides. Our DFT code often warns that a k-mesh, which is shifted off Γ, lacks the crystal's symmetry. For 107 bulk crystals with that warning, the HSE06 gaps were within 0.1 eV of VASP's. Its effect on the slabs is untested.", "warnings": ["Nothing tests how far the two crystals would react in time, or whether this interface could be grown. Other faces, endings or oxygen contents can give very different values."], "caution": "Some of these results are doubtful; see the notes after them.", "substrate": {"formula": "Ba2ZnN2", "space_group": "I4/mmm", "lattice_lengths_A": [4.146, 4.146, 12.914], "face": "(001)", "cells_in_the_ending": 1, "outer_planes_before_relaxing": "BaN, Zn at 2.0 Å", "on_the_relaxed_bare_face": "each element's outermost atom lies at a depth of 0.0 Å for Ba, 0.5 Å for N and 2.3 Å for Zn", "hse06_gap_eV": 1.18, "r2scan_rvv10_gap_without_spin_orbit_coupling_eV": 0.67, "spin_orbit_coupling_included": true, "bare_ionisation_energy_eV": 2.25, "bare_electron_affinity_eV": 1.07}, "film": {"formula": "Pd", "space_group": "Fm-3m", "lattice_lengths_A": [3.897, 3.897, 3.897], "face": "(100)", "cells_in_the_ending": 1, "outer_planes_before_relaxing": "Pd, Pd at 1.9 Å", "note": "The lattice lengths are the unstrained crystal's, and the bare levels the strained film's.", "bare_work_function_eV": 5.16}, "fit": "9 cells of Pd(100) on 4 of Ba₂ZnN₂(001), with [01-1] along [010], in 68.7 Å² and 134 atoms; the film is strained by +0.3% and +0.3% in the plane and −0.4% along its normal", "values": {"electron_barrier_eV": 0.75, "hole_barrier_eV": 0.44, "work_of_separation_J_per_m2": 1.61, "shortest_distance_across_A": 2.09, "interface_dipole_eV": 3.35}, "standard_errors": {}, "definitions": {"electron_barrier_eV": "The substrate's conduction edge less the Fermi level.", "hole_barrier_eV": "The Fermi level less the substrate's valence edge.", "work_of_separation_J_per_m2": "The energy to part the interface into two relaxed slabs, with the film still strained.", "shortest_distance_across_A": "The shortest distance between an atom of the substrate and one of the film.", "interface_dipole_eV": "How far joining raises the film's levels against the substrate's, from where a common vacuum level puts them."}, "search": ["the learned potential PET-MAD, with D3's dispersion, relaxed 32 placings, and has a work of separation of 1.64 J/m² for this one", "Ba₂ZnN₂ ends, before relaxing and in one cell of its face, in BaN, Zn at 2.0 Å"], "other_endings": [], "bonding": "shortest distance across 2.09 Å (Pd–N, the film's atom first); contacts within 1.17 times their covalent radii and 0.7 Å of both atoms' shortest: Pd–N 5.8 per nm² at 2.09 Å, Pd–Ba 7.3 per nm² at 2.68–2.93 Å", "structure": {"cell_A": [[8.292, 0.0, 0.0], [0.0, 8.292, 0.0], [0.0, 0.0, 50.4]], "symbols": "Ba N Zn N Ba Ba N Zn N Ba Ba N Zn N Ba Ba N Zn N Ba Ba N Zn N Ba Ba N Zn N Ba Ba N Zn N Ba Ba N Zn N Ba Ba N Zn N Ba Ba N Zn N Ba Ba N Zn N Ba Ba N Zn N Ba Ba N Zn N Ba Ba N Zn N Ba Ba N Zn N Ba Ba N Zn N Ba Pd Pd Pd Pd Pd Pd Pd Pd Pd Pd Pd Pd Pd Pd Pd Pd Pd Pd Pd Pd Pd Pd Pd Pd Pd Pd Pd Pd Pd Pd Pd Pd Pd Pd Pd Pd Pd Pd Pd Pd Pd Pd Pd Pd Pd Pd Pd Pd Pd Pd Pd Pd Pd Pd", "substrate_atoms": 80, "positions_from_the_learned_potential_A": [[0.01, 8.29, 7.48], [2.08, 2.07, 7.87], [2.08, 2.07, 9.68], [2.07, 2.08, 11.49], [4.14, 4.14, 11.63], [2.07, 2.07, 14.07], [4.15, 4.15, 14.25], [0.0, 0.0, 16.07], [0.0, 0.0, 17.9], [2.07, 2.07, 18.08], [0.0, 0.0, 20.52], [2.07, 2.07, 20.71], [2.07, 2.07, 22.53], [2.07, 2.07, 24.36], [4.15, 4.15, 24.54], [2.08, 2.07, 26.97], [4.14, 4.15, 27.13], [8.29, 8.28, 28.94], [4.2, 4.2, 30.73], [2.09, 2.08, 31.03], [0.01, 4.14, 7.48], [2.08, 6.22, 7.87], [2.08, 6.22, 9.68], [2.07, 6.22, 11.49], [4.14, 8.29, 11.63], [2.07, 6.22, 14.07], [4.15, 8.29, 14.25], [0.0, 4.15, 16.07], [0.0, 4.15, 17.9], [2.07, 6.22, 18.08], [0.0, 4.15, 20.52], [2.07, 6.22, 20.71], [2.07, 6.22, 22.53], [2.07, 6.22, 24.36], [4.15, 8.29, 24.54], [2.08, 6.22, 26.96], [4.14, 0.0, 27.13], [8.29, 4.16, 28.94], [4.2, 8.28, 30.73], [2.09, 6.22, 30.92], [4.16, 8.29, 7.48], [6.23, 2.07, 7.87], [6.22, 2.07, 9.68], [6.21, 2.08, 11.49], [8.29, 4.14, 11.63], [6.22, 2.07, 14.07], [8.29, 4.15, 14.25], [4.15, 0.0, 16.07], [4.15, 0.0, 17.9], [6.22, 2.07, 18.08], [4.15, 0.0, 20.52], [6.22, 2.07, 20.71], [6.22, 2.07, 22.53], [6.22, 2.07, 24.36], [8.29, 4.15, 24.54], [6.22, 2.07, 26.96], [0.0, 4.14, 27.13], [4.17, 8.28, 28.94], [8.28, 4.19, 30.73], [6.24, 2.08, 30.91], [4.16, 4.14, 7.48], [6.23, 6.22, 7.87], [6.22, 6.22, 9.68], [6.21, 6.22, 11.49], [8.29, 8.29, 11.63], [6.22, 6.22, 14.07], [8.29, 8.29, 14.25], [4.15, 4.15, 16.07], [4.15, 4.15, 17.9], [6.22, 6.22, 18.08], [4.15, 4.15, 20.52], [6.22, 6.22, 20.71], [6.22, 6.22, 22.53], [6.22, 6.22, 24.36], [8.29, 8.29, 24.54], [6.22, 6.22, 26.94], [8.29, 0.01, 27.13], [4.18, 4.16, 28.94], [8.29, 8.28, 30.73], [6.24, 6.23, 30.77], [6.24, 6.23, 42.92], [4.86, 7.61, 41.01], [6.24, 6.23, 39.08], [4.9, 7.57, 37.17], [6.25, 6.24, 34.17], [4.56, 7.92, 32.7], [0.72, 6.23, 42.92], [7.63, 7.61, 41.01], [0.72, 6.23, 39.08], [7.59, 7.57, 37.17], [0.45, 6.23, 35.14], [7.93, 7.92, 32.7], [3.48, 6.23, 42.92], [2.1, 7.61, 41.01], [3.48, 6.23, 39.08], [2.1, 7.56, 37.13], [3.75, 6.23, 35.14], [2.1, 7.6, 33.56], [6.24, 3.46, 42.92], [4.86, 4.84, 41.01], [6.24, 3.46, 39.08], [4.9, 4.88, 37.17], [6.25, 3.74, 35.13], [4.56, 4.55, 32.71], [0.72, 3.46, 42.92], [7.63, 4.84, 41.01], [0.72, 3.46, 39.08], [7.59, 4.88, 37.17], [0.64, 3.54, 35.35], [7.93, 4.55, 32.7], [3.48, 3.46, 42.92], [2.1, 4.84, 41.01], [3.48, 3.46, 39.08], [2.1, 4.9, 37.13], [3.56, 3.54, 35.36], [2.1, 4.86, 33.56], [6.24, 0.7, 42.92], [4.86, 2.08, 41.01], [6.24, 0.7, 39.08], [4.91, 2.08, 37.13], [6.25, 0.44, 35.14], [4.88, 2.09, 33.55], [0.72, 0.7, 42.92], [7.63, 2.08, 41.01], [0.72, 0.7, 39.08], [7.58, 2.08, 37.13], [0.64, 0.63, 35.36], [7.62, 2.09, 33.55], [3.48, 0.7, 42.92], [2.1, 2.08, 41.01], [3.48, 0.7, 39.08], [2.1, 2.08, 37.18], [3.56, 0.62, 35.35], [2.1, 2.08, 33.71]], "relaxed_positions_A": [[0.01, 8.29, 7.48], [2.08, 2.07, 7.87], [2.08, 2.07, 9.68], [2.07, 2.08, 11.49], [4.14, 4.14, 11.63], [2.07, 2.07, 14.07], [4.15, 4.15, 14.25], [0.0, 0.0, 16.07], [0.0, 0.0, 17.9], [2.07, 2.07, 18.08], [0.0, 0.0, 20.52], [2.07, 2.07, 20.71], [2.07, 2.07, 22.53], [2.07, 2.07, 24.36], [4.15, 4.15, 24.54], [2.08, 2.07, 27.0], [4.14, 4.14, 27.15], [8.26, 8.26, 28.97], [4.17, 4.17, 30.77], [2.09, 2.08, 30.97], [0.01, 4.14, 7.48], [2.08, 6.22, 7.87], [2.08, 6.22, 9.68], [2.07, 6.22, 11.49], [4.14, 8.29, 11.63], [2.07, 6.22, 14.07], [4.15, 8.29, 14.25], [0.0, 4.15, 16.07], [0.0, 4.15, 17.9], [2.07, 6.22, 18.08], [0.0, 4.15, 20.52], [2.07, 6.22, 20.71], [2.07, 6.22, 22.53], [2.07, 6.22, 24.36], [4.15, 8.29, 24.54], [2.08, 6.22, 26.99], [4.14, 0.0, 27.15], [8.26, 4.19, 28.97], [4.18, 8.3, 30.77], [2.09, 6.23, 30.91], [4.16, 8.29, 7.48], [6.23, 2.07, 7.87], [6.22, 2.07, 9.68], [6.21, 2.08, 11.49], [8.29, 4.14, 11.63], [6.22, 2.07, 14.07], [8.29, 4.15, 14.25], [4.15, 0.0, 16.07], [4.15, 0.0, 17.9], [6.22, 2.07, 18.08], [4.15, 0.0, 20.52], [6.22, 2.07, 20.71], [6.22, 2.07, 22.53], [6.22, 2.07, 24.36], [8.29, 4.15, 24.54], [6.22, 2.07, 26.99], [0.01, 4.14, 27.15], [4.19, 8.25, 28.97], [8.31, 4.17, 30.78], [6.24, 2.08, 30.91], [4.16, 4.14, 7.48], [6.23, 6.22, 7.87], [6.22, 6.22, 9.68], [6.21, 6.22, 11.49], [8.29, 8.29, 11.63], [6.22, 6.22, 14.07], [8.29, 8.29, 14.25], [4.15, 4.15, 16.07], [4.15, 4.15, 17.9], [6.22, 6.22, 18.08], [4.15, 4.15, 20.52], [6.22, 6.22, 20.71], [6.22, 6.22, 22.53], [6.22, 6.22, 24.36], [8.29, 8.29, 24.54], [6.22, 6.22, 26.95], [8.3, 0.01, 27.15], [4.2, 4.19, 28.97], [8.31, 8.3, 30.78], [6.24, 6.23, 30.75], [6.24, 6.23, 42.91], [4.86, 7.61, 41.0], [6.24, 6.23, 39.07], [4.9, 7.57, 37.15], [6.24, 6.23, 34.49], [4.64, 7.83, 32.76], [0.72, 6.23, 42.91], [7.62, 7.61, 41.0], [0.71, 6.23, 39.07], [7.59, 7.57, 37.15], [0.52, 6.23, 35.14], [7.84, 7.83, 32.76], [3.48, 6.23, 42.91], [2.1, 7.61, 41.0], [3.48, 6.23, 39.07], [2.1, 7.56, 37.14], [3.67, 6.23, 35.14], [2.09, 7.62, 33.49], [6.24, 3.46, 42.91], [4.86, 4.85, 41.0], [6.24, 3.46, 39.07], [4.9, 4.88, 37.15], [6.24, 3.66, 35.14], [4.64, 4.62, 32.77], [0.72, 3.46, 42.91], [7.62, 4.85, 41.0], [0.71, 3.46, 39.07], [7.59, 4.88, 37.15], [0.65, 3.53, 35.33], [7.84, 4.63, 32.77], [3.48, 3.46, 42.91], [2.1, 4.85, 41.0], [3.48, 3.46, 39.07], [2.1, 4.89, 37.14], [3.54, 3.53, 35.33], [2.09, 4.83, 33.49], [6.24, 0.7, 42.91], [4.86, 2.08, 41.0], [6.24, 0.7, 39.07], [4.91, 2.08, 37.14], [6.24, 0.5, 35.14], [4.85, 2.08, 33.49], [0.72, 0.7, 42.91], [7.62, 2.08, 41.0], [0.71, 0.7, 39.07], [7.58, 2.08, 37.14], [0.65, 0.64, 35.33], [7.64, 2.08, 33.49], [3.48, 0.7, 42.91], [2.1, 2.08, 41.0], [3.48, 0.7, 39.07], [2.1, 2.08, 37.17], [3.54, 0.63, 35.33], [2.1, 2.08, 33.66]], "largest_force_eV_per_A": 0.054}, "notes_on_the_results": {"warnings": ["Alone, the slab of Ba₂ZnN₂ has states deep in its gap, as a face that isn't fully reconstructed does. Its bare levels, the dipole and the work may therefore be far from a real surface's, and so may the line-up where the crystals hardly bond."]}, "run_times": ["structure search with the learned potential PET-MAD and D3 (134 atoms): 381 s on 16 vCPUs (AMD EPYC).", "r²SCAN+rVV10 potentials and edges of a bulk crystal in our DFT code (5 atoms): 5 s on 16 vCPUs (AMD EPYC).", "HSE06 band edges of a bulk crystal in our DFT code (5 atoms): 9 s on 16 vCPUs (Intel Xeon).", "r²SCAN+rVV10 relaxation of a slab in our DFT code, 2 runs (80 to 134 atoms): 328 to 1,259 s each on 16 vCPUs (AMD EPYC, Intel Xeon).", "r²SCAN+rVV10 single point of a slab in our DFT code, 2 runs (80 to 134 atoms): 284 to 13,312 s each on 16 vCPUs (AMD EPYC).", "r²SCAN+rVV10 relaxation of a slab in our DFT code (54 atoms): 26 s on 16 vCPUs (AMD EPYC).", "r²SCAN+rVV10 single point of a slab in our DFT code (54 atoms): 85 s on 16 vCPUs (Intel Xeon)."]}